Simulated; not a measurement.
{"series": "Ordered monolayers: R = undecyl; bare α-Al₂O₃(0001); 2.56 molecules per nm²", "what_changes": "the head", "about": "These values are gathered from the members' own records, and the series may have further members that aren't given here. A pair of members is compared in the methods that have both. The methods disagree on it if two put it in opposite orders, each by more than any stated margin, and it's otherwise too close to tell if one is within that margin. Signs are counted likewise. A percentage is null where the mean size is within the margin. Agreement between methods doesn't show that they're right.", "quantities": [{"quantity": "the energy of the equation, per molecule, in eV", "methods_and_checks": ["Plane-wave PAW DFT in VASP 6.6.1, at 0 K with no vibrations. rev-vdW-DF2 relaxed the structures, and r²SCAN+rVV10, optB88-vdW and BEEF-vdW are single points on those. These calculations missed our marks against measured monolayers, as their changes of work function are off by 69 to 87%, mostly too negative, and their energies are unchecked. A second, harder search of 55 random layers found a packing over 0.1 eV lower for 3 of them, by up to 0.3 eV (16%). It moved their changes of work function, which depend strongly on the packing, by about 0.14 eV (12%) on average, and by up to 1.6 eV."], "members": [{"member": "R–COOH → RCOO* + H*", "rev-vdW-DF2": -3.05, "r²SCAN+rVV10": -3.07, "optB88-vdW": -3.55, "BEEF-vdW": -2.87}, {"member": "R–PO(OH)₂ → RPO₃H* + H*", "note": "Protons moved as it relaxed. In each cell the molecules have given 2 to the face, where by the equation they give 1. The values are of the relaxed structure. One of the face's Al has moved by 2.0 Å under the layer, and the values include that change of the face.", "rev-vdW-DF2": -5.02, "r²SCAN+rVV10": -5.3, "optB88-vdW": -5.51, "BEEF-vdW": -4.59}, {"member": "R–SH → RS* + H*", "rev-vdW-DF2": -2.3, "r²SCAN+rVV10": -2.43, "optB88-vdW": -2.75, "BEEF-vdW": -1.83}], "agreement": {"margin": 0.1, "all methods": {"on_each_member's_sign": {"agree": 3, "disagree": 0}, "on_each_pair's_order": {"agree": 3, "disagree": 0}}, "r²SCAN+rVV10 against rev-vdW-DF2": {"on_each_member's_sign": {"agree": 3, "disagree": 0}, "on_each_pair's_order": {"agree": 3, "disagree": 0}, "mean_difference": -0.143, "mean_absolute_difference_as_percent_of_the_mean_size": 4.1, "mean_absolute_difference_in_changes_between_members_as_percent_of_their_mean_size": 9.6}, "optB88-vdW against rev-vdW-DF2": {"on_each_member's_sign": {"agree": 3, "disagree": 0}, "on_each_pair's_order": {"agree": 3, "disagree": 0}, "mean_difference": -0.48, "mean_absolute_difference_as_percent_of_the_mean_size": 13.9, "mean_absolute_difference_in_changes_between_members_as_percent_of_their_mean_size": 1.8}, "BEEF-vdW against rev-vdW-DF2": {"on_each_member's_sign": {"agree": 3, "disagree": 0}, "on_each_pair's_order": {"agree": 3, "disagree": 0}, "mean_difference": 0.36, "mean_absolute_difference_as_percent_of_the_mean_size": 10.4, "mean_absolute_difference_in_changes_between_members_as_percent_of_their_mean_size": 10.7}}}, {"quantity": "the change of work function, in eV", "methods_and_checks": ["Plane-wave PAW DFT in VASP 6.6.1, at 0 K with no vibrations. rev-vdW-DF2 relaxed the structures, and r²SCAN+rVV10, optB88-vdW and BEEF-vdW are single points on those. These calculations missed our marks against measured monolayers, as their changes of work function are off by 69 to 87%, mostly too negative, and their energies are unchecked. A second, harder search of 55 random layers found a packing over 0.1 eV lower for 3 of them, by up to 0.3 eV (16%). It moved their changes of work function, which depend strongly on the packing, by about 0.14 eV (12%) on average, and by up to 1.6 eV."], "members": [{"member": "R–COOH → RCOO* + H*", "rev-vdW-DF2": -0.89, "r²SCAN+rVV10": -0.89, "optB88-vdW": -0.9, "BEEF-vdW": -0.86}, {"member": "R–PO(OH)₂ → RPO₃H* + H*", "note": "Protons moved as it relaxed. In each cell the molecules have given 2 to the face, where by the equation they give 1. The values are of the relaxed structure. One of the face's Al has moved by 2.0 Å under the layer, and the values include that change of the face.", "rev-vdW-DF2": -0.36, "r²SCAN+rVV10": -0.28, "optB88-vdW": -0.36, "BEEF-vdW": -0.28}, {"member": "R–SH → RS* + H*", "rev-vdW-DF2": 0.21, "r²SCAN+rVV10": 0.3, "optB88-vdW": 0.22, "BEEF-vdW": 0.27}], "agreement": {"margin": 0.3, "all methods": {"on_each_member's_sign": {"agree": 1, "disagree": 0, "too_close_to_tell": 2}, "on_each_pair's_order": {"agree": 3, "disagree": 0}}, "r²SCAN+rVV10 against rev-vdW-DF2": {"on_each_member's_sign": {"agree": 1, "disagree": 0, "too_close_to_tell": 2}, "on_each_pair's_order": {"agree": 3, "disagree": 0}, "mean_difference": 0.0567, "mean_absolute_difference_as_percent_of_the_mean_size": 11.6, "mean_absolute_difference_in_changes_between_members_as_percent_of_their_mean_size": 8.2}, "optB88-vdW against rev-vdW-DF2": {"on_each_member's_sign": {"agree": 2, "disagree": 0, "too_close_to_tell": 1}, "on_each_pair's_order": {"agree": 3, "disagree": 0}, "mean_difference": 0.0, "mean_absolute_difference_as_percent_of_the_mean_size": 1.4, "mean_absolute_difference_in_changes_between_members_as_percent_of_their_mean_size": 1.8}, "BEEF-vdW against rev-vdW-DF2": {"on_each_member's_sign": {"agree": 1, "disagree": 0, "too_close_to_tell": 2}, "on_each_pair's_order": {"agree": 3, "disagree": 0}, "mean_difference": 0.0567, "mean_absolute_difference_as_percent_of_the_mean_size": 11.6, "mean_absolute_difference_in_changes_between_members_as_percent_of_their_mean_size": 4.5}}}]}